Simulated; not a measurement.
{"material": "Pa-3 PtAs₂(100) on P4/nmm SnO(001)", "family": "junctions of semiconductors and insulators", "design": {"substrate": "SnO", "film": "PtAs2", "fit": 1}, "method": "One abrupt interface between two stoichiometric slabs in vacuum, at 0 K, with the film strained to the substrate. Indices are on the axes of each space group's standard setting. Each crystal was relaxed beforehand in r²SCAN+rVV10 in VASP. The learned potential PET-MAD ranked its faces and endings, and with D3 chose the arrangement, and but for magnetic metals and some other magnets set the film's thinning and inner displacements and each slab's far face, which DFT holds as they are. r²SCAN+rVV10 in our DFT code (PAW, 480 eV, dipole correction) relaxed up to 6 Å on each side of the interface, and the same atoms of each slab alone, for up to three pairs of endings. The values are those of the pair with the highest work of separation less the cost of its two cuts, which is the potential's. Band edges are those of the unstrained bulk crystals in HSE06, plus any spin–orbit shift, lined up by the atoms' potentials in each slab's middle, and followed to the interface along any field there. The spin–orbit shifts of SnO are HSE06's own, on that build. They're how far the whole zone's edges move, against the mean potential, when the coupling is turned on. The spin–orbit shifts of PtAs₂ are from r²SCAN in VASP.", "check_against_measurements": {"summary": "The valence offsets were compared with published measurements on 103 pairs, whatever face was measured, and the conduction offsets on 40, many of them derived from measured gaps. They were 0.91 and 0.93 eV off (root mean square). Half of the valence offsets were within 0.38 eV, but 19 missed by over 1 eV, and the worst by 3.9 eV. Sorted afterwards, those with a face that is said to be made neutral by a partly filled plane, or with a warning of a field, did no better than predicting no change, and those with a gap of over 6 eV were about 1.2 eV off. The work and the dipole are unchecked. About a fifth of the library was added after this comparison: most of its magnets, ordered alloys and semimetals, every crystal of over 24 atoms, and those with Pr, Nd or a noble gas.", "properties": {"valence offset": {"bar": "missed, with a mean error in a change of 0.92 eV, against a bar of 0.35 and 1.76 for predicting no change", "least_change_taken_as_resolved": "0.95 eV"}, "conduction offset": {"bar": "missed, with a mean error in a change of 0.70 eV, against a bar of 0.35 and 1.42 for predicting no change", "least_change_taken_as_resolved": "0.95 eV"}}}, "warnings": ["Nothing tests how far the two crystals would react in time, or whether this interface could be grown. Other faces, endings or oxygen contents can give very different values."], "caution": "Some of these results are doubtful; see the notes after them.", "substrate": {"formula": "SnO", "space_group": "P4/nmm", "lattice_lengths_A": [3.797, 3.797, 4.771], "face": "(001)", "cells_in_the_ending": 1, "outer_planes_before_relaxing": "Sn, O₂ at 1.2 Å, Sn at 2.3 Å", "on_the_relaxed_bare_face": "each element's outermost atom lies at a depth of 0.0 Å for Sn and 1.2 Å for O", "hse06_gap_eV": 0.24, "r2scan_rvv10_gap_without_spin_orbit_coupling_eV": -0.01, "spin_orbit_coupling_included": true, "bare_ionisation_energy_eV": 4.37, "bare_electron_affinity_eV": 4.13}, "film": {"formula": "PtAs2", "space_group": "Pa-3", "lattice_lengths_A": [5.996, 5.996, 5.996], "face": "(100)", "cells_in_the_ending": 1, "outer_planes_before_relaxing": "As₂, Pt₂ at 0.7 Å, As₂ at 1.4 Å, As₂ at 3.0 Å", "on_the_relaxed_bare_face": "each element's outermost atom lies at a depth of 0.0 Å for As and 0.8 Å for Pt", "note": "The lattice lengths are the unstrained crystal's, and the bare levels the strained film's.", "hse06_gap_eV": 0.64, "r2scan_rvv10_gap_without_spin_orbit_coupling_eV": 0.44, "spin_orbit_coupling_included": true, "bare_ionisation_energy_eV": 5.53, "bare_electron_affinity_eV": 4.89}, "fit": "2 cells of PtAs₂(100) on 5 of SnO(001), with [01-1] along [120], in 72.1 Å² and 196 atoms; the film is strained by +0.1% and +0.1% in the plane and +0.1% along its normal", "values": {"valence_offset_eV": -0.12, "conduction_offset_eV": 0.28, "work_of_separation_J_per_m2": 0.7, "shortest_distance_across_A": 2.57, "interface_dipole_eV": 1.04, "alignment": "between types I and II, as the two valence edges are nearly level"}, "standard_errors": {}, "definitions": {"valence_offset_eV": "The film's valence edge less the substrate's.", "conduction_offset_eV": "The film's conduction edge less the substrate's.", "work_of_separation_J_per_m2": "The energy to part the interface into two relaxed slabs, with the film still strained.", "shortest_distance_across_A": "The shortest distance between an atom of the substrate and one of the film.", "interface_dipole_eV": "How far joining raises the film's levels against the substrate's, from where a common vacuum level puts them."}, "search": ["the learned potential PET-MAD, with D3's dispersion, relaxed 32 placings, and has a work of separation of 0.80 J/m² for this one", "SnO ends, before relaxing and in one cell of its face, in Sn, O₂ at 1.2 Å, Sn at 2.3 Å", "PtAs₂ ends, before relaxing and in one cell of its face, in As₂, Pt₂ at 0.7 Å, As₂ at 1.4 Å, As₂ at 3.0 Å"], "other_endings": [], "bonding": "shortest distance across 2.57 Å (As–Sn, the film's atom first); contacts within 1.17 times their covalent radii and 0.7 Å of both atoms' shortest: As–Sn 6.9 per nm² at 2.57–3.01 Å, Pt–Sn 5.5 per nm² at 2.77–3.09 Å", "structure": {"cell_A": [[3.797, 7.594, 0.0], [-7.594, 3.797, 0.0], [0.0, 0.0, 60.48]], "symbols": "Sn O O Sn Sn O O Sn Sn O O Sn Sn O O Sn Sn O O Sn Sn O O Sn Sn O O Sn Sn O O Sn Sn O O Sn Sn O O Sn Sn O O Sn Sn O O Sn Sn O O Sn Sn O O Sn Sn O O Sn Sn O O Sn Sn O O Sn Sn O O Sn Sn O O Sn Sn O O Sn Sn O O Sn Sn O O Sn Sn O O Sn Sn O O Sn Sn O O Sn As As Pt Pt As As As As Pt Pt As As As As Pt Pt As As As As Pt Pt As As As As Pt Pt As As As As Pt Pt As As As As Pt Pt As As As As Pt Pt As As As As Pt Pt As As As As Pt Pt As As As As Pt Pt As As As As Pt Pt As As As As Pt Pt As As As As Pt Pt As As As As Pt Pt As As As As Pt Pt As As", "substrate_atoms": 100, "positions_from_the_learned_potential_A": [[-3.8, 5.7, 7.27], [-3.8, 3.8, 8.43], [-1.9, 5.7, 8.43], [-1.9, 3.8, 9.58], [-3.8, 5.7, 12.17], [-3.8, 3.8, 13.32], [-1.9, 5.7, 13.32], [-1.9, 3.8, 14.48], [-3.8, 5.7, 16.94], [-3.8, 3.8, 18.09], [-1.9, 5.7, 18.09], [-1.9, 3.8, 19.25], [-3.8, 5.7, 21.71], [-3.8, 3.8, 22.86], [-1.9, 5.7, 22.86], [-1.9, 3.8, 24.02], [-3.76, 5.71, 26.45], [-3.85, 3.82, 27.69], [-1.93, 5.65, 27.66], [-1.94, 3.78, 28.62], [-3.8, 9.5, 7.27], [-3.8, 7.6, 8.43], [-1.9, 9.5, 8.43], [-1.9, 7.6, 9.58], [-3.8, 9.49, 12.17], [-3.8, 7.59, 13.32], [-1.9, 9.49, 13.32], [-1.9, 7.59, 14.48], [-3.8, 9.49, 16.94], [-3.8, 7.59, 18.09], [-1.9, 9.49, 18.09], [-1.9, 7.59, 19.25], [-3.8, 9.49, 21.71], [-3.8, 7.59, 22.86], [-1.9, 9.49, 22.86], [-1.9, 7.59, 24.02], [-3.71, 9.59, 26.64], [-3.74, 7.58, 27.71], [-1.88, 9.49, 27.97], [-1.95, 7.55, 28.98], [-0.0, 1.9, 7.27], [-0.01, 0.0, 8.43], [-5.7, 5.7, 8.43], [-5.7, 3.8, 9.58], [-0.0, 1.9, 12.17], [0.0, 0.0, 13.32], [-5.7, 5.7, 13.32], [-5.7, 3.8, 14.48], [-0.0, 1.9, 16.94], [0.0, 0.0, 18.09], [-5.7, 5.7, 18.09], [-5.7, 3.8, 19.25], [-0.0, 1.9, 21.71], [0.0, 0.0, 22.86], [-5.7, 5.7, 22.86], [-5.7, 3.8, 24.02], [-0.07, 1.8, 26.52], [-7.43, 3.86, 27.73], [-5.65, 5.75, 27.62], [-5.65, 3.88, 28.85], [-0.0, 5.7, 7.27], [-0.01, 3.8, 8.43], [1.89, 5.7, 8.43], [1.89, 3.8, 9.58], [-0.0, 5.7, 12.17], [-0.0, 3.8, 13.32], [1.9, 5.7, 13.32], [1.9, 3.8, 14.48], [-0.0, 5.7, 16.94], [-0.0, 3.8, 18.09], [1.9, 5.7, 18.09], [1.9, 3.8, 19.25], [-0.0, 5.7, 21.71], [-0.0, 3.8, 22.86], [1.9, 5.7, 22.86], [1.9, 3.8, 24.02], [0.02, 5.77, 26.55], [0.01, 3.8, 27.72], [1.94, 5.65, 27.7], [-5.67, 7.57, 28.57], [-3.8, 1.9, 7.27], [-0.01, 7.6, 8.43], [-1.9, 1.9, 8.43], [1.89, 7.6, 9.58], [-0.0, 9.49, 12.17], [-0.0, 7.59, 13.32], [-1.9, 1.9, 13.32], [1.9, 7.59, 14.48], [-0.0, 9.49, 16.94], [-0.0, 7.59, 18.09], [-1.9, 1.9, 18.09], [1.9, 7.59, 19.25], [-0.0, 9.49, 21.71], [-0.0, 7.59, 22.86], [-1.9, 1.9, 22.86], [1.9, 7.59, 24.02], [-0.05, 9.38, 26.65], [-0.08, 7.51, 27.84], [-1.93, 1.99, 27.63], [1.72, 7.36, 29.35], [-0.24, 1.4, 53.21], [1.17, 6.66, 53.21], [-2.21, 4.78, 52.44], [-0.28, 8.47, 52.44], [-2.12, 2.33, 51.99], [0.22, 4.79, 51.99], [-6.46, 5.72, 50.23], [2.59, 7.06, 50.23], [-5.06, 3.76, 49.58], [-1.27, 1.87, 49.58], [0.13, 9.41, 48.89], [-1.32, 4.27, 48.89], [-0.38, 1.43, 47.29], [1.07, 6.54, 47.28], [-2.21, 4.71, 46.58], [-0.31, 8.51, 46.58], [-2.14, 2.3, 45.88], [0.2, 4.78, 45.88], [-6.44, 5.73, 44.28], [2.61, 7.04, 44.28], [-5.05, 3.76, 43.58], [-1.26, 1.86, 43.58], [0.13, 9.39, 42.88], [-1.33, 4.28, 42.88], [-0.38, 1.43, 41.28], [1.07, 6.54, 41.28], [-2.21, 4.71, 40.58], [-0.31, 8.51, 40.58], [-2.14, 2.3, 39.88], [0.2, 4.78, 39.88], [-6.44, 5.73, 38.28], [2.61, 7.04, 38.28], [-5.05, 3.76, 37.58], [-1.26, 1.86, 37.58], [0.13, 9.39, 36.88], [-1.33, 4.28, 36.88], [-0.36, 1.43, 35.3], [1.08, 6.55, 35.29], [-2.22, 4.72, 34.57], [-0.31, 8.51, 34.58], [-2.16, 2.31, 33.96], [0.19, 4.79, 33.93], [-6.49, 5.69, 32.23], [2.6, 7.1, 32.35], [-5.11, 3.76, 31.52], [-1.29, 1.88, 31.71], [-3.63, 1.84, 30.84], [-1.23, 4.25, 31.06], [-2.14, 7.09, 53.21], [-4.52, 4.76, 53.21], [-4.11, 10.47, 52.44], [-5.97, 6.57, 52.44], [-4.02, 8.02, 51.99], [-5.47, 2.89, 51.99], [-0.76, 7.62, 50.23], [-3.11, 5.16, 50.23], [0.63, 5.65, 49.58], [-3.17, 7.57, 49.58], [-5.56, 7.51, 48.89], [-3.21, 9.96, 48.89], [-2.28, 7.13, 47.29], [-4.62, 4.64, 47.28], [-4.11, 10.41, 46.58], [-6.01, 6.61, 46.58], [-4.04, 7.99, 45.88], [-5.49, 2.88, 45.88], [-0.74, 7.62, 44.28], [-3.09, 5.14, 44.28], [0.64, 5.66, 43.58], [-3.16, 7.56, 43.58], [-5.57, 7.49, 42.88], [-3.22, 9.97, 42.88], [-2.28, 7.13, 41.28], [-4.62, 4.64, 41.28], [-4.11, 10.41, 40.58], [-6.01, 6.61, 40.58], [-4.04, 7.99, 39.88], [-5.49, 2.88, 39.88], [-0.74, 7.62, 38.28], [-3.09, 5.14, 38.28], [0.64, 5.66, 37.58], [-3.16, 7.56, 37.58], [-5.57, 7.49, 36.88], [-3.22, 9.97, 36.88], [-2.25, 7.11, 35.29], [-4.61, 4.65, 35.27], [-4.1, 10.41, 34.6], [-5.99, 6.61, 34.55], [-4.01, 8.0, 33.92], [-5.49, 2.89, 33.87], [-0.72, 7.68, 32.26], [-3.14, 5.17, 32.21], [0.66, 5.74, 31.61], [-3.1, 7.59, 31.58], [-5.5, 7.61, 31.1], [-3.33, 9.98, 30.88]], "relaxed_positions_A": [[-3.8, 5.7, 7.27], [-3.8, 3.8, 8.43], [-1.9, 5.7, 8.43], [-1.9, 3.8, 9.58], [-3.8, 5.7, 12.17], [-3.8, 3.8, 13.32], [-1.9, 5.7, 13.32], [-1.9, 3.8, 14.48], [-3.8, 5.7, 16.94], [-3.8, 3.8, 18.09], [-1.9, 5.7, 18.09], [-1.9, 3.8, 19.25], [-3.8, 5.7, 21.71], [-3.8, 3.8, 22.86], [-1.9, 5.7, 22.86], [-1.9, 3.8, 24.02], [-3.8, 5.72, 26.43], [-3.94, 3.8, 27.55], [-2.0, 5.62, 27.65], [-2.05, 3.74, 28.63], [-3.8, 9.5, 7.27], [-3.8, 7.6, 8.43], [-1.9, 9.5, 8.43], [-1.9, 7.6, 9.58], [-3.8, 9.49, 12.17], [-3.8, 7.59, 13.32], [-1.9, 9.49, 13.32], [-1.9, 7.59, 14.48], [-3.8, 9.49, 16.94], [-3.8, 7.59, 18.09], [-1.9, 9.49, 18.09], [-1.9, 7.59, 19.25], [-3.8, 9.49, 21.71], [-3.8, 7.59, 22.86], [-1.9, 9.49, 22.86], [-1.9, 7.59, 24.02], [-3.72, 9.59, 26.63], [-3.75, 7.6, 27.7], [-1.9, 9.47, 27.97], [-1.98, 7.51, 28.94], [-0.0, 1.9, 7.27], [-0.01, 0.0, 8.43], [-5.7, 5.7, 8.43], [-5.7, 3.8, 9.58], [0.0, 1.9, 12.17], [0.0, 0.0, 13.32], [-5.7, 5.7, 13.32], [-5.7, 3.8, 14.48], [0.0, 1.9, 16.94], [0.0, 0.0, 18.09], [-5.7, 5.7, 18.09], [-5.7, 3.8, 19.25], [0.0, 1.9, 21.71], [0.0, 0.0, 22.86], [-5.7, 5.7, 22.86], [-5.7, 3.8, 24.02], [-0.09, 1.83, 26.52], [-7.39, 3.87, 27.67], [-5.66, 5.79, 27.62], [-5.66, 3.89, 28.84], [-0.0, 5.7, 7.27], [-0.01, 3.8, 8.43], [1.89, 5.7, 8.43], [1.89, 3.8, 9.58], [0.0, 5.7, 12.17], [0.0, 3.8, 13.32], [1.9, 5.7, 13.32], [1.9, 3.8, 14.48], [0.0, 5.7, 16.94], [0.0, 3.8, 18.09], [1.9, 5.7, 18.09], [1.9, 3.8, 19.25], [0.0, 5.7, 21.71], [0.0, 3.8, 22.86], [1.9, 5.7, 22.86], [1.9, 3.8, 24.02], [-0.03, 5.75, 26.56], [-0.04, 3.79, 27.72], [1.92, 5.61, 27.59], [-5.7, 7.61, 28.55], [-3.8, 1.9, 7.27], [-0.01, 7.6, 8.43], [-1.9, 1.9, 8.43], [1.89, 7.6, 9.58], [0.0, 9.49, 12.17], [0.0, 7.59, 13.32], [-1.9, 1.9, 13.32], [1.9, 7.59, 14.48], [0.0, 9.49, 16.94], [0.0, 7.59, 18.09], [-1.9, 1.9, 18.09], [1.9, 7.59, 19.25], [0.0, 9.49, 21.71], [0.0, 7.59, 22.86], [-1.9, 1.9, 22.86], [1.9, 7.59, 24.02], [-0.11, 9.34, 26.62], [-0.19, 7.49, 27.79], [-1.98, 2.0, 27.52], [1.76, 7.45, 29.49], [-0.21, 1.4, 53.22], [1.2, 6.66, 53.22], [-2.18, 4.78, 52.44], [-0.25, 8.47, 52.45], [-2.09, 2.33, 52.0], [0.25, 4.79, 51.99], [-6.43, 5.73, 50.23], [2.62, 7.06, 50.23], [-5.04, 3.76, 49.59], [-1.24, 1.88, 49.59], [0.16, 9.41, 48.9], [-1.29, 4.27, 48.9], [-0.35, 1.44, 47.29], [1.1, 6.54, 47.29], [-2.18, 4.72, 46.59], [-0.28, 8.51, 46.59], [-2.11, 2.3, 45.89], [0.23, 4.78, 45.89], [-6.41, 5.73, 44.29], [2.64, 7.04, 44.29], [-5.02, 3.76, 43.59], [-1.23, 1.87, 43.59], [0.16, 9.39, 42.89], [-1.3, 4.28, 42.89], [-0.35, 1.44, 41.29], [1.1, 6.54, 41.28], [-2.18, 4.72, 40.59], [-0.28, 8.51, 40.59], [-2.11, 2.3, 39.89], [0.23, 4.78, 39.89], [-6.41, 5.73, 38.28], [2.64, 7.04, 38.28], [-5.02, 3.76, 37.58], [-1.23, 1.87, 37.59], [0.16, 9.39, 36.89], [-1.3, 4.28, 36.88], [-0.35, 1.44, 35.3], [1.1, 6.54, 35.28], [-2.19, 4.72, 34.61], [-0.28, 8.53, 34.59], [-2.14, 2.32, 33.93], [0.2, 4.77, 33.92], [-6.43, 5.71, 32.22], [2.67, 7.11, 32.34], [-5.07, 3.76, 31.55], [-1.2, 1.88, 31.67], [-3.55, 1.9, 30.82], [-1.12, 4.25, 31.03], [-2.11, 7.1, 53.22], [-4.49, 4.76, 53.22], [-4.08, 10.48, 52.44], [-5.94, 6.57, 52.45], [-3.99, 8.03, 52.0], [-5.44, 2.89, 51.99], [-0.73, 7.62, 50.23], [-3.08, 5.16, 50.23], [0.66, 5.66, 49.59], [-3.14, 7.57, 49.59], [-5.53, 7.51, 48.9], [-3.18, 9.97, 48.9], [-2.25, 7.13, 47.29], [-4.59, 4.65, 47.29], [-4.08, 10.41, 46.59], [-5.98, 6.61, 46.59], [-4.01, 8.0, 45.89], [-5.46, 2.88, 45.89], [-0.71, 7.63, 44.29], [-3.06, 5.15, 44.29], [0.67, 5.66, 43.59], [-3.13, 7.56, 43.59], [-5.54, 7.49, 42.89], [-3.2, 9.98, 42.89], [-2.25, 7.13, 41.29], [-4.59, 4.65, 41.28], [-4.08, 10.41, 40.59], [-5.98, 6.61, 40.59], [-4.01, 8.0, 39.89], [-5.46, 2.88, 39.89], [-0.71, 7.63, 38.28], [-3.06, 5.15, 38.28], [0.67, 5.66, 37.58], [-3.13, 7.56, 37.59], [-5.54, 7.49, 36.89], [-3.2, 9.98, 36.88], [-2.23, 7.12, 35.28], [-4.58, 4.65, 35.28], [-4.07, 10.42, 34.6], [-5.97, 6.61, 34.57], [-3.99, 8.0, 33.91], [-5.46, 2.9, 33.88], [-0.64, 7.71, 32.24], [-3.05, 5.15, 32.2], [0.73, 5.75, 31.65], [-3.03, 7.58, 31.59], [-5.43, 7.62, 31.11], [-3.26, 9.96, 30.89]], "largest_force_eV_per_A": 0.044}, "notes_on_the_results": {"warnings": ["r²SCAN all but closes SnO's gap, so its edges are less sure.", "Alone, the slab of PtAs₂ has states deep in its gap, as a face that isn't fully reconstructed does. Its bare levels, the dipole and the work may therefore be far from a real surface's, and so may the line-up where the crystals hardly bond.", "The crystals have begun to react or mix, and the values include that. These atoms have lost at least half of their shortest bonds to their own crystal, and are bonded to the other: 1 Sn of SnO (from O to As).", "The comparison with measurements had no search of the whole zone, and took every spin–orbit shift from r²SCAN, so it doesn't test how the edges of SnO and PtAs₂ are found here."]}, "run_times": ["structure search with the learned potential PET-MAD and D3 (196 atoms): 297 s on 16 vCPUs (AMD EPYC).", "r²SCAN+rVV10 potentials and edges of a bulk crystal in our DFT code, 2 runs (4 to 12 atoms): 6 to 7 s each on 16 vCPUs (AMD EPYC, Intel Xeon).", "HSE06 band edges of a bulk crystal in our DFT code, 2 runs (4 to 12 atoms): 8 to 10 s each on 16 vCPUs (AMD EPYC).", "r²SCAN+rVV10 relaxation of a slab in our DFT code, 3 runs (96 to 196 atoms): 69 to 999 s each on 16 vCPUs (AMD EPYC, Intel Xeon).", "r²SCAN+rVV10 single point of a slab in our DFT code (196 atoms): 408 s on 60 vCPUs (AMD EPYC).", "r²SCAN+rVV10 single point of a slab in our DFT code, 2 runs (96 to 100 atoms): 190 to 217 s each on 16 vCPUs (Intel Xeon).", "HSE06 band edges of SnO, at listed points and over the zone, in our DFT code (4 atoms): 9 s on 16 vCPUs (AMD EPYC).", "HSE06 band edges of SnO over the zone, without and with spin–orbit coupling, each started from r²SCAN, in our DFT code (4 atoms): 87 s on 16 vCPUs (Intel Xeon).", "HSE06 band edges of PtAs₂, at listed points and over the zone, in our DFT code (12 atoms): 17 s on 16 vCPUs (AMD EPYC)."]}